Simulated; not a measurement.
{"subject": "Diffusion of Zn along the coincidence interface of Cu(111) with O-terminated α-quartz SiO2(0001)", "series": ["Solutes and the host's own atoms diffusing along the coincidence interface of Cu(111) with O-terminated α-quartz SiO2(0001), in which the moving element changes", "Diffusion of Zn along interfaces of Cu (fcc), in which the liner or cap changes"], "method": "Plane-wave PAW r²SCAN, at a cutoff of 540 eV, with no spin–orbit coupling, zero-point energy, tunnelling or entropy. The periodic cell has 138 sites and one defect, 8.8 Å from its images. Its size is fixed, as are the atoms at its second interface, 14.3 Å away through the Cu and 10.8 Å on the other side. The perfect crystal's cell has 108 sites, and meshes that are about as dense. A learned potential proposed the defect's forms and the hops between them, some of several atoms at once, from 4.5 Å into the Cu, where heights are negative, to 1.0 Å beyond the interface. The guest wasn't tried on the sites of the SiO2 or inside that, where it may lie lower. An optimiser of ours then relaxed on r²SCAN's forces the forms that might be lowest, and the forms and saddles of the lowest routes, aiming at 0.03 eV/Å, on 6 k-points and with a Gaussian smearing of 0.25 eV. Those runs had no spin. It passed by those of the host's hops that the potential, corrected by the case's DFT results, put about 0.3 eV or more under their route's top. Hops in which atoms pass from site to site in a ring round the cell were left out. Each relaxed hop was traced from end to end, in steps that move no atom by more than about 1 Å, so a short one may have no points but its ends and its top. No frequencies were calculated. Each energy is a single point on 36 k-points, with a search for lower electronic states, extrapolated from a smearing of 0.15 eV. There the program solves a few k-points and interpolates to the rest, and the search's trials take a coarser mesh. The other methods are such single points on r²SCAN's deciding structures, on 36 k-points, scaled to their own volume of Cu: PBEsol (510 eV, lengths × 0.9964) and RPBE (510 eV, lengths × 1.0269). Lengths, charges and moments are r²SCAN's. A route is a chain of hops that carries Zn on without end, at least partly along the named direction, and its migration barrier is its highest point over that defect's lowest form. A guest and its vacancy or extra atom travel together, within about half the cell's width, so routes on which they part are left out. Each activation energy counts from the lowest state in its own cell, so where the interface binds the mover it can have a higher one than the crystal and still carry more. An activation energy adds the cost of forming that defect from the lowest state of Zn in the same cell, with the host's atoms taken from or given to the perfect crystal.", "known_errors": "In random cases without a gap, a second search, twice as hard and on another potential, changed the easiest direction's value by 0.03 eV on average (2% of the mean value), and by over 0.1 eV in 4 of 32, and the other direction's by 0.02 eV on average (1% of the mean value), and by over 0.1 eV in 3 of 32. In tests, mostly of metals' grain boundaries, a new search in a cell of about twice the area changed the easiest direction's value by 0.15 eV on average (8% of the mean value), and by over 0.1 eV in 7 of 12, and the other direction's by 0.13 eV on average (6% of the mean value), and by over 0.1 eV in 3 of 11. One ordered boundary or interface at 0 K isn't a real one, which is more disordered and has many routes.", "lab_check": "This sort missed its lab check, of activation energies along wires' interfaces. Differences between liners or caps were off by 0.39 eV, or 128% of their measured size. Real liners and caps are often amorphous, and ours are crystals.", "clean_interface": {"method": "r²SCAN", "surface_cells_of_wire_and_partner": [4, 1], "angle_between_their_shortest_lattice_vectors_deg": 0.0, "wire_strain_percent": 0, "partner_principal_strains_percent": [2.8, 2.8], "wire_thickness_A": 14.3, "partner_thickness_A": 10.9, "wire_atoms_in_a_full_layer": 12, "wire_atoms_added_at_the_interface": 3, "wires_outer_layers": [{"atoms": 3, "spacing_from_the_partners_first_layer_A": 0.12}, {"atoms": 12, "spacing_from_the_partners_first_layer_A": 2.1}], "pairs_across_the_interface": {"Cu-O": {"shortest_A": 1.81, "within_2.38_A": {"pairs_per_nm2": 18.1, "mean_A": 1.93}}, "Cu-Si": {"shortest_A": 2.73, "within_2.92_A": {"pairs_per_nm2": 9.0, "mean_A": 2.76}}}, "work_of_separation_J_m2": 4.25, "parted_face": "The faces keep the interface's own arrangement or number of atoms, so they aren't both perfect.", "work_of_adhesion_against_a_perfect_face_J_m2": 3.77, "work_of_parting_one_layer_within_the_wire_J_m2": 3.17, "bonds_that_the_partners_bare_face_formed_A": {"O-O": [1.61, 1.61, 1.61]}, "found_by": "learned potentials' searches over translations and the number of the wire's atoms, with the lowest forms relaxed in r²SCAN. The orientation and termination were chosen, and the interface was kept sharp."}, "doubts": ["Some of these results are doubtful; see the notes after them."], "in_the_perfect_crystal": [{"defect": "Zn on a site", "searched": {"PET-MAD": {"starts": 5, "forms": 1}, "r²SCAN": {"forms": 1}}, "forms": [{"form": "A", "Zn": {"neighbours_A": {"Cu": [2.54, 2.54, 2.54, 2.54, 2.54, 2.54, 2.54, 2.54, 2.54, 2.55, 2.55, 2.55]}, "next_atom_beyond_those_A": 3.58, "Voronoi_volume_A3": 11.6, "from_the_nearest_Cu_site_A": 0.0, "Bader_charge_e": 0.24}, "over_the_lowest_form_eV": {"r²SCAN": 0.0}}], "lowest_form_over_the_lowest_state_of_Zn_here_eV": {"r²SCAN": 0.0, "PBEsol": 0.0, "RPBE": 0.0}}, {"defect": "Zn in place of Cu, with one Cu vacancy", "searched": {"PET-MAD": {"starts": 20, "forms": 8, "paths": 21}, "r²SCAN": {"forms": 8, "paths": 2, "further_tops_looked_at": 9}}, "forms": [{"form": "A", "Zn": {"neighbours_A": {"Cu": [2.5, 2.51, 2.51, 2.51, 2.53, 2.53, 2.56, 2.56, 2.57, 2.57, 2.6]}, "next_atom_beyond_those_A": 3.5, "Voronoi_volume_A3": 12.6, "from_the_nearest_Cu_site_A": 0.07, "Bader_charge_e": 0.24}, "emptiest_Cu_site_before_it_was_emptied": {"neighbours_A": {"Cu": [2.53, 2.53, 2.53, 2.53, 2.53, 2.53, 2.53, 2.53, 2.53, 2.53, 2.53, 2.53]}, "next_atom_beyond_those_A": 3.58, "Voronoi_volume_A3": 11.4}, "nearest_atom_to_that_site_now_A": 2.46, "Zn_to_that_A": 2.46, "over_the_lowest_form_eV": {"r²SCAN": 0.0}}, {"form": "B", "Zn": {"neighbours_A": {"Cu": [2.54, 2.54, 2.54, 2.54, 2.54, 2.54, 2.55, 2.55, 2.55, 2.55, 2.55, 2.55]}, "next_atom_beyond_those_A": 3.58, "Voronoi_volume_A3": 11.7, "from_the_nearest_Cu_site_A": 0.0, "Bader_charge_e": 0.24}, "emptiest_Cu_site_before_it_was_emptied": {"neighbours_A": {"Cu": [2.53, 2.53, 2.53, 2.53, 2.53, 2.53, 2.53, 2.53, 2.53, 2.53, 2.53, 2.53]}, "next_atom_beyond_those_A": 3.58, "Voronoi_volume_A3": 11.4}, "nearest_atom_to_that_site_now_A": 2.49, "Zn_to_that_A": 7.58, "over_the_lowest_form_eV": {"r²SCAN": 0.06}}, {"form": "C", "Zn": {"neighbours_A": {"Cu": [2.53, 2.54, 2.54, 2.54, 2.54, 2.54, 2.55, 2.55, 2.55, 2.55, 2.55, 2.55]}, "next_atom_beyond_those_A": 3.57, "Voronoi_volume_A3": 11.7, "from_the_nearest_Cu_site_A": 0.01, "Bader_charge_e": 0.24}, "emptiest_Cu_site_before_it_was_emptied": {"neighbours_A": {"Cu": [2.53, 2.53, 2.53, 2.53, 2.53, 2.53, 2.53, 2.53, 2.53, 2.53, 2.53, 2.53]}, "next_atom_beyond_those_A": 3.58, "Voronoi_volume_A3": 11.4}, "nearest_atom_to_that_site_now_A": 2.49, "Zn_to_that_A": 4.37, "over_the_lowest_form_eV": {"r²SCAN": 0.07}}], "lowest_form_over_the_lowest_state_of_Zn_here_eV": {"r²SCAN": 1.09, "PBEsol": 1.19, "RPBE": 0.95}, "main_hops": [{"hop": 1, "between_forms": ["A", "A"], "atoms_that_move_A": [["Zn", 2.39]], "Zn_at_the_top": {"neighbours_A": {"Cu": [2.34, 2.35, 2.35, 2.35, 2.73, 2.73, 2.74, 2.74]}, "next_atom_beyond_those_A": 3.32, "Voronoi_volume_A3": 14.5, "Bader_charge_e": 0.32}, "top_over_its_two_ends_eV": {"r²SCAN": [0.59, 0.59]}, "top_over_the_lowest_form_eV": {"r²SCAN": 0.59}}, {"hop": 2, "between_forms": ["A", "C"], "atoms_that_move_A": [["Cu", 2.46]], "Cu_at_the_top": {"neighbours_A": {"Cu": [2.33, 2.34, 2.34, 2.34, 2.72, 2.72, 2.72, 2.72]}, "next_atom_beyond_those_A": 3.27, "Voronoi_volume_A3": 14.4, "Bader_charge_e": 0.08}, "top_over_its_two_ends_eV": {"r²SCAN": [0.81, 0.74]}, "top_over_the_lowest_form_eV": {"r²SCAN": 0.81}}], "lowest_route_in_any_direction": {"hops_in_a_repeat": 7, "repeat_A": 2.53, "highest_hop": 2, "migration_barrier_eV": {"r²SCAN": 0.81, "PBEsol": 0.83, "RPBE": 0.7}}}, {"defect": "Zn as an interstitial, or on a site beside an interstitial Cu atom", "not_calculated": "The learned potential put this defect's forms, and any routes that it found, over 1 eV above another's."}], "at_the_interface": [{"defect": "Zn on a site", "searched": {"PET-MAD": {"starts": 25, "forms": 10}, "r²SCAN": {"forms": 2}}, "forms": [{"form": "A", "Zn": {"height_A": 0.75, "neighbours_A": {"O": [1.92, 1.99, 2.13]}, "next_atom_beyond_those_A": 2.39, "Voronoi_volume_A3": 12.0, "from_the_nearest_Cu_site_A": 1.92, "Bader_charge_e": 1.02}, "over_the_lowest_form_eV": {"r²SCAN": 0.0}}], "lowest_form_over_the_lowest_state_of_Zn_here_eV": {"r²SCAN": 0.0, "PBEsol": 0.07}}, {"defect": "Zn in place of Cu, with one Cu vacancy", "searched": {"PET-MAD": {"starts": 256, "forms": 237, "paths": 471}, "r²SCAN": {"forms": 13, "paths": 9, "further_tops_looked_at": 10}}, "forms": [{"form": "A", "Zn": {"height_A": 1.0, "neighbours_A": {"O": [1.93, 1.98, 2.07, 2.14]}, "next_atom_beyond_those_A": 2.48, "Voronoi_volume_A3": 12.4, "from_the_nearest_Cu_site_A": 1.35, "Bader_charge_e": 1.28}, "emptiest_Cu_site_before_it_was_emptied": {"height_A": 0.73, "neighbours_A": {"O": [1.81, 1.82]}, "next_atom_beyond_those_A": 2.44, "Voronoi_volume_A3": 13.3}, "nearest_atom_to_that_site_now_A": 1.42, "Zn_to_that_A": 4.1, "over_the_lowest_form_eV": {"r²SCAN": 0.0}}, {"form": "B", "Zn": {"height_A": -1.04, "neighbours_A": {"O": [2.05]}, "next_atom_beyond_those_A": 2.52, "Voronoi_volume_A3": 12.3, "from_the_nearest_Cu_site_A": 0.09, "Bader_charge_e": 0.53}, "emptiest_Cu_site_before_it_was_emptied": {"height_A": -1.36, "neighbours_A": {"Cu": [2.43, 2.43, 2.44, 2.46, 2.48, 2.53, 2.53, 2.55, 2.55, 2.58]}, "next_atom_beyond_those_A": 3.12, "Voronoi_volume_A3": 12.8}, "nearest_atom_to_that_site_now_A": 2.24, "Zn_to_that_A": 4.38, "over_the_lowest_form_eV": {"r²SCAN": 0.72}}, {"form": "C", "Zn": {"height_A": -1.14, "neighbours_A": {"O": [1.96]}, "next_atom_beyond_those_A": 2.5, "Voronoi_volume_A3": 13.1, "from_the_nearest_Cu_site_A": 0.13, "Bader_charge_e": 0.55}, "emptiest_Cu_site_before_it_was_emptied": {"height_A": -1.12, "neighbours_A": {"O": [2.05]}, "next_atom_beyond_those_A": 2.52, "Voronoi_volume_A3": 11.9}, "nearest_atom_to_that_site_now_A": 2.31, "Zn_to_that_A": 2.42, "over_the_lowest_form_eV": {"r²SCAN": 1.01}}, {"form": "D", "Zn": {"height_A": -0.98, "neighbours_A": {"O": [2.01]}, "next_atom_beyond_those_A": 2.49, "Voronoi_volume_A3": 13.5, "from_the_nearest_Cu_site_A": 0.25, "Bader_charge_e": 0.58}, "emptiest_Cu_site_before_it_was_emptied": {"height_A": -1.14, "neighbours_A": {"O": [2.03]}, "next_atom_beyond_those_A": 2.52, "Voronoi_volume_A3": 11.7}, "nearest_atom_to_that_site_now_A": 2.02, "Zn_to_that_A": 2.33, "over_the_lowest_form_eV": {"r²SCAN": 1.04}}, {"form": "E", "Zn": {"height_A": -1.07, "neighbours_A": {"O": [1.99]}, "next_atom_beyond_those_A": 2.51, "Voronoi_volume_A3": 13.1, "from_the_nearest_Cu_site_A": 0.1, "Bader_charge_e": 0.56}, "emptiest_Cu_site_before_it_was_emptied": {"height_A": -1.14, "neighbours_A": {"O": [2.03]}, "next_atom_beyond_those_A": 2.52, "Voronoi_volume_A3": 11.7}, "nearest_atom_to_that_site_now_A": 2.04, "Zn_to_that_A": 2.46, "over_the_lowest_form_eV": {"r²SCAN": 1.06}}], "lowest_form_over_the_lowest_state_of_Zn_here_eV": {"PBEsol": 0.0}, "main_hops": [{"hop": 1, "between_forms": ["C", "E"], "atoms_that_move_A": [["Zn", 2.34]], "Zn_at_the_top": {"height_A": -0.89, "neighbours_A": {"O": [2.1, 2.15], "Cu": [2.38, 2.41, 2.48]}, "next_atom_beyond_those_A": 2.75, "Voronoi_volume_A3": 14.5, "Bader_charge_e": 0.71}, "top_over_its_two_ends_eV": {"r²SCAN": [0.39, 0.35]}, "top_over_the_lowest_form_eV": {"r²SCAN": 1.41}}, {"hop": 2, "between_forms": ["one that isn't listed", "one that isn't listed"], "atoms_that_move_A": [["Cu", 2.45]], "Cu_at_the_top": {"height_A": -1.28, "neighbours_A": {"O": [2.09], "Cu": [2.33, 2.35, 2.41, 2.44, 2.53, 2.69]}, "next_atom_beyond_those_A": 3.04, "Voronoi_volume_A3": 13.9, "Bader_charge_e": 0.23}, "top_over_the_lowest_form_eV": {"r²SCAN": 1.46}}, {"hop": 3, "between_forms": ["one that isn't listed", "C"], "atoms_that_move_A": [["Cu", 2.49]], "Cu_at_the_top": {"height_A": -1.29, "neighbours_A": {"O": [2.06], "Cu": [2.34, 2.41, 2.45, 2.53, 2.67], "Zn": [2.34]}, "next_atom_beyond_those_A": 3.08, "Voronoi_volume_A3": 13.9, "Bader_charge_e": 0.21}, "top_over_the_lowest_form_eV": {"r²SCAN": 1.5}}, {"hop": 4, "between_forms": ["B", "D"], "atoms_that_move_A": [["Cu", 2.53]], "Cu_at_the_top": {"height_A": -1.25, "neighbours_A": {"O": [2.06], "Cu": [2.31, 2.34, 2.39, 2.41, 2.57, 2.73]}, "next_atom_beyond_those_A": 3.12, "Voronoi_volume_A3": 13.9, "Bader_charge_e": 0.24}, "top_over_its_two_ends_eV": {"r²SCAN": [0.8, 0.49]}, "top_over_the_lowest_form_eV": {"r²SCAN": 1.52}}, {"hop": 5, "between_forms": ["one that isn't listed", "E"], "atoms_that_move_A": [["Cu", 2.52]], "Cu_at_the_top": {"height_A": -1.13, "neighbours_A": {"O": [2.09], "Cu": [2.34, 2.35, 2.38, 2.44, 2.63]}, "next_atom_beyond_those_A": 2.85, "Voronoi_volume_A3": 14.7, "Bader_charge_e": 0.26}, "top_over_the_lowest_form_eV": {"r²SCAN": 1.52}}], "lowest_route_along_[-101]": {"hops_in_a_repeat": 15, "repeat_A": {"[-101]": 2.53, "[1-21]": 4.38}, "highest_hop": 5, "migration_barrier_eV": {"r²SCAN": 1.52, "PBEsol": 1.74, "RPBE": 1.06}}, "lowest_route_along_[1-21]": {"hops_in_a_repeat": 15, "repeat_A": {"[-101]": 2.53, "[1-21]": 4.38}, "highest_hop": 5, "migration_barrier_eV": {"r²SCAN": 1.52, "PBEsol": 1.74, "RPBE": 1.06}}}, {"defect": "Zn as an interstitial, or on a site beside an interstitial Cu atom", "searched": {"PET-MAD": {"starts": 209, "forms": 89, "paths": 500}, "r²SCAN": {"forms": 8, "paths": 3, "further_tops_looked_at": 2}}, "forms": [{"form": "A", "Zn": {"height_A": 0.62, "neighbours_A": {"O": [1.94, 2.07]}, "next_atom_beyond_those_A": 2.39, "Voronoi_volume_A3": 12.3, "from_the_nearest_Cu_site_A": 2.16, "Bader_charge_e": 0.83}, "over_the_lowest_form_eV": {"r²SCAN": 0.0}}, {"form": "B", "Zn": {"height_A": 0.82, "neighbours_A": {"O": [1.91, 2.0, 2.2], "Cu": [2.39]}, "next_atom_beyond_those_A": 2.57, "Voronoi_volume_A3": 12.8, "from_the_nearest_Cu_site_A": 1.43, "Bader_charge_e": 1.13}, "Cu_atom_farthest_off_a_site": {"height_A": 0.53, "neighbours_A": {"O": [1.94, 1.95]}, "next_atom_beyond_those_A": 2.37, "Voronoi_volume_A3": 13.5, "from_the_nearest_Cu_site_A": 1.97}, "Zn_to_that_A": 3.33, "host_atoms_well_off_their_sites": 3, "over_the_lowest_form_eV": {"r²SCAN": 0.05}}, {"form": "C", "Zn": {"height_A": 0.55, "neighbours_A": {"O": [1.89, 1.92]}, "next_atom_beyond_those_A": 2.35, "Voronoi_volume_A3": 13.8, "from_the_nearest_Cu_site_A": 0.47, "Bader_charge_e": 0.95}, "Cu_atom_farthest_off_a_site": {"height_A": 0.53, "neighbours_A": {"O": [2.02, 2.42, 2.47], "Cu": [2.37, 2.41, 2.52, 2.54]}, "next_atom_beyond_those_A": 2.8, "Voronoi_volume_A3": 12.5, "from_the_nearest_Cu_site_A": 2.14}, "Zn_to_that_A": 3.12, "host_atoms_well_off_their_sites": 2, "over_the_lowest_form_eV": {"r²SCAN": 0.07}}, {"form": "D", "Zn": {"height_A": 0.63, "neighbours_A": {"O": [1.95, 2.05]}, "next_atom_beyond_those_A": 2.4, "Voronoi_volume_A3": 12.3, "from_the_nearest_Cu_site_A": 2.1, "Bader_charge_e": 0.83}, "host_atoms_well_off_their_sites": 6, "over_the_lowest_form_eV": {"r²SCAN": 0.08}}], "main_hops": [{"hop": 1, "between_forms": ["A", "D"], "atoms_that_move_A": [["Zn", 2.48], ["O", 1.19], ["O", 1.17], ["O", 1.15], ["O", 1.14], ["O", 1.08], ["O", 1.04], ["O", 0.84], ["O", 0.83]], "Zn_at_the_top": {"height_A": 0.59, "neighbours_A": {"O": [2.12, 2.35], "Cu": [2.34, 2.41, 2.51, 2.65, 2.74], "Si": [2.7]}, "next_atom_beyond_those_A": 2.87, "Voronoi_volume_A3": 12.8, "Bader_charge_e": 0.64}, "top_over_its_two_ends_eV": {"r²SCAN": [0.65]}}], "lowest_route_along_[-101]": {"hops_in_a_repeat": 3, "repeat_A": {"[-101]": 2.53, "[1-21]": 4.38}, "highest_hop": 1}, "lowest_route_along_[1-21]": {"hops_in_a_repeat": 3, "repeat_A": {"[-101]": 2.53, "[1-21]": 4.38}, "highest_hop": 1}}], "result": {"in the perfect crystal": {"carried_in_r²SCAN_by": "Zn in place of Cu, with one Cu vacancy", "activation_energy_eV": {"r²SCAN": 1.91, "PBEsol": 2.01, "RPBE": 1.64}}, "along [-101]": {"carried_in_r²SCAN_by": "Zn as an interstitial, or on a site beside an interstitial Cu atom", "activation_energy_eV": {"r²SCAN": 1.11, "PBEsol": 1.18}}, "along [1-21]": {"carried_in_r²SCAN_by": "Zn as an interstitial, or on a site beside an interstitial Cu atom", "activation_energy_eV": {"r²SCAN": 1.11, "PBEsol": 1.18}}, "segregation_energy_eV_negative_if_bound": {"r²SCAN": -0.42, "PBEsol": -0.52}, "easiest_top_over_the_lowest_state_in_the_perfect_crystal_eV": {"r²SCAN": 0.69, "PBEsol": 0.66}, "easiest_direction_less_the_perfect_crystal_eV": {"r²SCAN": -0.8, "PBEsol": -0.83}, "agreement": "The methods agree on the sign. In r²SCAN and PBEsol the activation energy is lower along the interface. They span 0.03 eV, or 4% of the largest.", "with_the_segregation_energy_counted": {"about": "That difference plus the segregation energy is the change in the activation energy of the flux of Zn, while it's dilute and in equilibrium with the perfect crystal. A strongly bound one soon fills its sites, and then gains less.", "easiest_direction_less_the_perfect_crystal_eV": {"r²SCAN": -1.21, "PBEsol": -1.35}, "agreement": "The methods agree on the sign. In r²SCAN and PBEsol that flux has a lower activation energy along the interface. They span 0.14 eV, or 10% of the largest."}, "log10_rates": {"about": "The common logarithm of (kT/h) exp(−E/kT), per second, with that activation energy as E. The prefactor is assumed, and entropies and correlation are left out, so it may be off by a few powers of ten.", "at_100_C": {"easiest direction": {"r²SCAN": -2.1, "PBEsol": -3.0, "spread": 0.9}, "perfect crystal": {"r²SCAN": -12.9, "PBEsol": -14.3, "RPBE": -9.3, "spread": 5.0}}, "at_400_C": {"easiest direction": {"r²SCAN": 4.8, "PBEsol": 4.3, "spread": 0.5}, "perfect crystal": {"r²SCAN": -1.2, "PBEsol": -1.9, "RPBE": 0.9, "spread": 2.8}}}}, "structures": {"of": "Zn as an interstitial, or on a site beside an interstitial Cu atom, at the interface, relaxed in r²SCAN", "cell_A": [[7.585, 4.3792, 0.0], [-7.585, 4.3792, 0.0], [0.9284, 1.6236, 25.1475]], "interface_at_z_A": 12.57, "symbols": "Si Si Si O O O O O O Cu Cu Cu Cu Cu Cu Cu Cu Cu Cu Cu Cu O O O O O O Si Si Si O O O O O O Si Si Si O O O O O O Si Si Si O O O O O O Si Si Si O O O O O O Cu Cu Cu Cu Cu Cu Cu Cu Cu Cu Cu Cu Cu Cu Cu Cu Cu Cu Cu Cu Cu Cu Cu Cu Cu Cu Cu Cu Cu Cu Cu Cu Cu Cu Cu Cu Cu Cu Cu Cu Cu Cu Cu Cu Cu Cu Cu Cu Cu Cu Cu Cu Cu Cu Cu Cu Cu Cu Cu Cu Cu Cu Cu Cu Cu Cu Cu Cu Cu Cu Cu Cu Cu Cu Cu Zn", "lowest_form_A": [[4.91, 5.27, 21.64], [2.38, 0.89, 21.64], [7.44, 0.89, 21.64], [4.43, 3.96, 22.44], [1.9, 8.34, 22.44], [6.96, -0.42, 22.44], [2.57, 2.06, 22.78], [7.63, 2.06, 22.78], [5.1, 6.44, 22.78], [5.28, -0.58, 23.81], [3.96, 1.52, 24.16], [1.36, 1.56, 24.25], [7.8, -0.66, 24.17], [6.41, 1.56, 24.25], [2.75, 3.8, 23.81], [1.43, 5.9, 24.16], [7.81, 3.8, 23.81], [5.28, 3.72, 24.17], [3.88, 5.94, 24.25], [2.75, 8.1, 24.17], [6.49, 5.9, 24.16], [2.46, 4.15, 13.5], [7.61, 4.13, 13.39], [5.14, -0.04, 13.41], [4.54, 2.43, 14.2], [2.13, 6.7, 13.61], [6.98, -2.09, 13.65], [5.09, 0.98, 14.66], [2.54, 5.42, 14.5], [7.56, 5.37, 14.42], [4.06, 5.61, 15.07], [1.54, 1.26, 14.98], [6.58, 1.18, 15.22], [3.98, 0.44, 15.74], [1.54, 5.14, 15.75], [6.59, 5.01, 15.68], [5.1, 5.29, 16.27], [2.51, 0.88, 16.27], [7.65, 0.89, 16.4], [4.59, 3.98, 17.06], [1.88, 8.37, 17.0], [7.2, -0.48, 17.11], [2.63, 2.19, 17.21], [7.62, 2.13, 17.42], [5.18, 6.57, 17.26], [3.54, 3.25, 18.04], [0.97, 7.62, 18.12], [6.09, -1.15, 18.09], [2.55, 4.34, 18.71], [7.59, 4.33, 18.79], [5.11, -0.02, 18.7], [4.4, 2.48, 19.16], [1.96, 6.9, 19.17], [6.91, -1.9, 19.24], [4.92, 1.11, 19.85], [2.4, 5.5, 19.84], [7.44, 5.49, 19.91], [3.85, 5.74, 20.52], [1.3, 1.39, 20.55], [6.34, 1.38, 20.55], [3.81, 0.62, 20.91], [1.28, 5.03, 20.9], [6.36, 4.99, 20.99], [5.52, -2.95, 1.0], [4.25, -0.79, 0.99], [1.75, -0.78, 1.07], [0.5, 1.44, 1.01], [6.8, -0.78, 1.07], [3.0, 1.43, 1.0], [1.72, 3.59, 0.98], [0.47, 5.81, 1.0], [5.55, 1.44, 1.01], [4.28, 3.6, 1.06], [3.03, 5.82, 1.01], [6.78, 3.59, 0.99], [6.79, 5.09, 3.06], [5.51, -1.48, 3.08], [3.0, 7.28, 3.1], [1.73, 0.72, 3.07], [0.47, 2.9, 3.1], [4.26, 0.71, 3.06], [2.98, 2.91, 3.07], [1.72, 5.09, 3.06], [6.78, 0.72, 3.07], [5.53, 2.9, 3.1], [4.26, 5.1, 3.07], [0.46, 7.28, 3.08], [0.46, 8.77, 5.13], [6.76, -2.18, 5.13], [4.25, 6.56, 5.15], [2.98, 0.01, 5.14], [1.72, 2.2, 5.14], [5.5, 0.0, 5.12], [4.23, 2.2, 5.12], [2.97, 4.39, 5.12], [0.44, 4.4, 5.13], [6.78, 2.2, 5.14], [5.52, 4.39, 5.14], [1.71, 6.57, 5.13], [1.71, 8.04, 7.19], [0.44, 1.49, 7.18], [5.51, 5.86, 7.24], [4.23, -0.72, 7.2], [2.96, 1.48, 7.2], [6.74, -0.7, 7.18], [5.48, 1.49, 7.16], [4.23, 3.69, 7.16], [1.68, 3.7, 7.17], [0.43, 5.87, 7.22], [6.78, 3.69, 7.2], [2.96, 5.87, 7.2], [2.94, 7.36, 9.29], [1.66, 0.75, 9.23], [6.78, 5.18, 9.32], [5.5, -1.41, 9.32], [4.22, 0.75, 9.22], [0.4, 2.97, 9.21], [6.69, 0.78, 9.22], [5.49, 2.98, 9.17], [2.93, 2.99, 9.19], [1.7, 5.19, 9.28], [0.46, 7.35, 9.32], [4.2, 5.15, 9.24], [4.2, 6.59, 11.23], [2.91, 0.15, 11.29], [0.38, 8.78, 11.42], [6.72, -2.12, 11.49], [5.45, 0.07, 11.41], [1.62, 2.24, 11.17], [0.36, 4.48, 11.15], [6.7, 2.23, 11.21], [4.23, 2.28, 11.14], [2.91, 4.41, 11.35], [1.7, 6.63, 11.5], [5.43, 4.44, 11.22], [5.96, 3.29, 13.32], [3.61, 7.72, 13.33], [0.72, 3.48, 13.29], [2.91, 2.15, 13.19]], "top_of_the_easiest_route_A": [[4.91, 5.27, 21.64], [2.38, 0.89, 21.64], [7.44, 0.89, 21.64], [4.43, 3.96, 22.44], [1.9, 8.34, 22.44], [6.96, -0.42, 22.44], [2.57, 2.06, 22.78], [7.63, 2.06, 22.78], [5.1, 6.44, 22.78], [5.28, -0.58, 23.81], [3.96, 1.52, 24.16], [1.36, 1.56, 24.25], [7.8, -0.66, 24.17], [6.41, 1.56, 24.25], [2.75, 3.8, 23.81], [1.43, 5.9, 24.16], [7.81, 3.8, 23.81], [5.28, 3.72, 24.17], [3.88, 5.94, 24.25], [2.75, 8.1, 24.17], [6.49, 5.9, 24.16], [2.57, 4.15, 13.41], [7.67, 4.14, 13.58], [5.25, -0.2, 13.46], [4.55, 2.32, 13.61], [2.12, 6.7, 13.54], [7.04, -2.08, 13.65], [5.04, 1.04, 14.47], [2.47, 5.39, 14.42], [7.43, 5.41, 14.54], [3.91, 5.68, 15.14], [1.42, 1.27, 15.1], [6.43, 1.4, 15.22], [3.9, 0.65, 15.59], [1.36, 5.07, 15.57], [6.44, 5.09, 15.76], [4.94, 5.34, 16.34], [2.49, 0.91, 16.32], [7.53, 0.93, 16.3], [4.48, 3.97, 17.04], [1.98, 8.33, 17.01], [7.03, -0.45, 16.98], [2.57, 2.16, 17.33], [7.67, 2.11, 17.39], [5.03, 6.58, 17.36], [3.49, 3.25, 18.1], [1.0, 7.62, 18.1], [6.03, -1.12, 18.07], [2.51, 4.37, 18.73], [7.61, 4.36, 18.73], [5.1, 0.02, 18.71], [4.39, 2.52, 19.2], [1.92, 6.92, 19.21], [6.94, -1.87, 19.16], [4.92, 1.14, 19.87], [2.39, 5.52, 19.87], [7.45, 5.52, 19.86], [3.83, 5.75, 20.53], [1.3, 1.39, 20.54], [6.35, 1.4, 20.55], [3.82, 0.63, 20.92], [1.29, 5.02, 20.93], [6.35, 5.03, 20.92], [5.54, -2.97, 1.0], [4.27, -0.81, 0.98], [1.76, -0.8, 1.07], [0.51, 1.42, 1.01], [6.82, -0.8, 1.07], [3.01, 1.4, 1.0], [1.74, 3.56, 0.98], [0.48, 5.78, 1.0], [5.57, 1.42, 1.01], [4.29, 3.58, 1.07], [3.04, 5.8, 1.01], [6.8, 3.57, 0.98], [6.81, 5.05, 3.06], [5.54, -1.52, 3.08], [3.03, 7.24, 3.1], [1.76, 0.68, 3.07], [0.5, 2.86, 3.1], [4.28, 0.67, 3.06], [3.01, 2.86, 3.08], [1.75, 5.05, 3.06], [6.81, 0.68, 3.07], [5.56, 2.86, 3.1], [4.28, 5.06, 3.07], [0.48, 7.24, 3.07], [0.49, 8.71, 5.13], [6.8, -2.24, 5.13], [4.29, 6.52, 5.14], [3.02, -0.05, 5.14], [1.76, 2.14, 5.15], [5.55, -0.05, 5.13], [4.28, 2.14, 5.13], [3.02, 4.33, 5.13], [0.49, 4.33, 5.14], [6.82, 2.14, 5.15], [5.55, 4.34, 5.14], [1.75, 6.51, 5.12], [1.75, 7.97, 7.17], [0.48, 1.41, 7.17], [5.55, 5.8, 7.22], [4.29, -0.78, 7.2], [3.03, 1.42, 7.21], [6.81, -0.78, 7.19], [5.55, 1.41, 7.18], [4.28, 3.6, 7.18], [1.76, 3.6, 7.2], [0.5, 5.79, 7.22], [6.82, 3.6, 7.22], [3.02, 5.79, 7.18], [3.0, 7.24, 9.21], [1.73, 0.67, 9.19], [6.82, 5.09, 9.29], [5.57, -1.49, 9.3], [4.31, 0.7, 9.28], [0.48, 2.86, 9.23], [6.78, 0.68, 9.23], [5.53, 2.87, 9.23], [3.04, 2.88, 9.29], [1.77, 5.08, 9.29], [0.51, 7.26, 9.29], [4.25, 5.04, 9.22], [4.26, 6.48, 11.18], [3.0, -0.06, 11.15], [0.43, 8.68, 11.36], [6.78, -2.24, 11.46], [5.53, -0.06, 11.42], [1.72, 2.1, 11.18], [0.43, 4.34, 11.18], [6.79, 2.11, 11.2], [4.28, 2.15, 11.45], [2.98, 4.31, 11.41], [1.74, 6.52, 11.44], [5.5, 4.34, 11.2], [6.1, 3.26, 13.28], [3.71, 7.6, 13.31], [0.97, 3.27, 13.28], [2.15, 0.8, 13.17]]}, "notes_on_the_results": {"doubts": ["For Zn as an interstitial, or on a site beside an interstitial Cu atom, at the interface: in this narrow cell its displaced atoms can form a row that closes on its own image, which is no lone defect. Such forms were set aside, with the hops whose proposed paths pass them, though one such form lies 0.07 eV lower in r²SCAN, at the relaxations' settings. ", "For Zn as an interstitial, or on a site beside an interstitial Cu atom, at the interface: the host can rebuild around it into a structure that is 0.13 eV lower in r²SCAN, at the relaxations' settings. That was set aside, so its forms here are only metastable, and a route through rebuilt ones might have a lower top.", "For Zn as an interstitial, or on a site beside an interstitial Cu atom, at the interface: its highest hop along [-101] moves 9 atoms at once, by 10.9 Å in all, in a cell only 8.8 Å wide, so its barrier may depend on that width.", "For Zn as an interstitial, or on a site beside an interstitial Cu atom, at the interface: its highest hop along [1-21] moves 9 atoms at once, by 10.9 Å in all, in a cell only 8.8 Å wide, so its barrier may depend on that width.", "In RPBE, no value that counts from the lowest state at the interface is given. Another form or spin state lies over 0.05 eV below r²SCAN's lowest there, in that method."]}, "run_times": ["search for forms and paths on the learned potential PET-MAD, 17 runs (107 to 139 atoms): 2 to 2,328 s each on 8 vCPUs (AMD EPYC, Intel Xeon).", "search for forms and paths on the learned potential PET-MAD, 3 runs (137 to 139 atoms): 1,214 to 4,595 s each on 16 vCPUs (AMD EPYC, Intel Xeon).", "force constants on the learned potential PET-MAD, from which DFT's optimiser starts, 14 runs (137 to 139 atoms): 37 to 305 s each on 8 vCPUs (AMD EPYC, Intel Xeon).", "r²SCAN relaxations of forms, paths and saddles in the DFT code, 16 runs (137 to 139 atoms): 21 to 101 s each on one H100.", "r²SCAN single point, with a search for lower electronic states, in the DFT code, 22 runs (107 to 139 atoms): 38 to 59 s each on one H100.", "PBEsol stresses of the perfect crystal, for its lattice, in the DFT code (1 atoms): 4 s on 16 vCPUs (AMD EPYC).", "PBEsol single point, with a search for lower electronic states, in the DFT code, 11 runs (107 to 139 atoms): 26 to 33 s each on one H100.", "RPBE stresses of the perfect crystal, for its lattice, in the DFT code (1 atoms): 5 s on 16 vCPUs (AMD EPYC).", "RPBE single point, with a search for lower electronic states, in the DFT code, 11 runs (107 to 139 atoms): 25 to 36 s each on one H100.", "r²SCAN single point, with a search for lower electronic states, in the DFT code (138 atoms): 46 s on one H200.", "PBEsol single point, with a search for lower electronic states, in the DFT code (138 atoms): 27 s on one H200.", "RPBE single point, with a search for lower electronic states, in the DFT code (138 atoms): 26 s on one H200.", "r²SCAN relaxations of forms, paths and saddles in the DFT code, 11 runs (107 to 108 atoms): 171 to 501 s each on 8 vCPUs (AMD EPYC 9755).", "r²SCAN single point, with a search for lower electronic states, in the DFT code (108 atoms): 441 s on 16 vCPUs (AMD EPYC).", "PBEsol single point, with a search for lower electronic states, in the DFT code (108 atoms): 281 s on 16 vCPUs (AMD EPYC).", "RPBE single point, with a search for lower electronic states, in the DFT code (108 atoms): 298 s on 16 vCPUs (AMD EPYC)."]}